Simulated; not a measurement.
{"film": "amorphous In–Ga oxide (In:Ga = 2:1)", "defect": "one added O", "series": "Added O atoms in amorphous In–Ga oxide (In:Ga = 2:1), from site to site", "method": "Plane-wave PAW DFT in our DFT code, at the one k-point (¼, ¼, ¼) and at the film's own fixed lattice. r²SCAN found the structures, with the middle of a smooth cutoff at 330 eV in the searches and then at 540 eV. HSE06, DD-PBE0 and HISS are single points at those structures, at 510 eV. DD-PBE0 has 1/ε∞ = 0.259 of exact exchange, by the film's calculated ε∞, and HISS is a double range-separated hybrid. An even number of electrons was relaxed without spin, and then tested for a lower magnetic state in r²SCAN, but in the hybrids only at a peroxide's saddles with a narrow gap. \"HSE06, relaxed\" is no single point, but has each structure converged again in HSE06. At each charge DFT relaxed starting structures about the site. Where a first round of those gave a form of the wanted sort, with an even number of electrons, a learned potential proposed more. The lowest form of that sort was taken, which needn't be the lowest in the cell. Where hops were searched, it then settled, step by step, into any lower minimum that it reaches with its charge kept, either over less than 0.2 eV or, if that minimum is no hop away, by a way no higher than its lowest hop. The film wasn't annealed about it. At −2 the added O is an oxide ion like the rest, and is taken to be the one that is left over when all O are matched to the perfect film's sites by the least movement. At 0 two O are bonded, as a peroxide. The first starts lay within about 3.5 Å of the chosen O, and were followed wherever they relaxed to. The charge −1, which has one hole within 4.2 Å of the added O, was searched from their forms. A single hole counts as trapped if two atoms have at least 0.45 of its spin in r²SCAN, by Hirshfeld's moments. r²SCAN tends to spread a hole, and to distort the film too little about it. It may find none where a hybrid would, and the hybrids' single points may bind one too weakly. That, or a missed form, would make the correlation energy U too low. So a hole was also relaxed in HSE06 directly, with the metals pushed back from one O near the defect, and the spin set there. It began from r²SCAN's lowest minimum, or from the form with no hole, and r²SCAN's starts may include its result. In \"HSE06, relaxed\", levels and comparisons between sites take the lower of the two forms, unless that hole went over 4.2 Å away. Where it's over 0.1 eV the lower, those comparisons leave out the other methods' values that involve this charge, as a film's means always do. They leave out those values in every method where HSE06's hole didn't stay at the defect, and r²SCAN's lies over 0.2 eV above one that spread or went elsewhere. A hop moves the defect by over 1.5 Å, or changes which anions are bonded to each other. It keeps its charge all the way, and in r²SCAN has a barrier back of at least 0.15 eV. Ways on which the charge leaves for a band weren't aimed at, and don't count. An oxide ion often moves by pushing on the next, so any O within 3 Å of it may make that move. But where the spare's own place moves no more than 1.5 Å, it's called a rearrangement, and isn't ranked among the ion's hops. A peroxide's paths were searched without spin, so a lower one on which its two holes part would be missed. A hop's barrier is r²SCAN's highest saddle over the start, with no zero-point energy or correction for images. Where it has several, those within 0.1 eV of that one were tested too, and some lower ones, as where its prefactor is large. So was every saddle at which a peroxide's bond is over 1.6 Å long, or shared with a third O, as the hybrids raise those. Its rate adds the waiting time over any of them that lengthens the wait by a quarter or more in some method. An untested one may still be the slowest. A rate is along that one way, and counts no time in any minimum but the start. A hop's end may fall further. A single hop may be undone, so these aren't the activation energies of diffusion. Climbing-image nudged elastic bands (NEBs) ran towards the likeliest neighbouring minima. A saddle was sought at each hump, and any that converged was relaxed down both sides, until saddles, or NEBs with no hump, joined the two ends, or a few rounds had run. The lowest hops found are given, with each sort of end in turn. Rates are from harmonic transition-state theory with quantum modes and no thermal expansion, times Skodje and Truhlar's tunnelling factor for a parabolic barrier. A prefactor is one saddle's rate divided by exp(−barrier/kT), so it includes the zero-point energy, which the barrier leaves out. Every method's rate has r²SCAN's prefactor, in which any other mode within 15 cm⁻¹ of zero counts as 15. The modes are the whole cell's, at the lower cutoff. Structures and charges are r²SCAN's. A way that was still unjoined after a few rounds of NEBs was dropped, unless those put it under every joined hop, in which case more were run. In, Ga and Zn count as bonded to O, F or N within 2.65, 2.35 and 2.5 Å, and to Cl within 0.35 more. Two anions are bonded within 2.1 Å, or 2.3 with Cl. A metal's count of O leaves out an added O₂. Its bond to O is broken or made if it passes that length by 0.15 Å on both sides.", "film's_making": "The film is modelled by 8 cubic, periodic and stoichiometric cells of 180 atoms, with no surface and no hydrogen of their own. A learned potential cooled each from a melt, at 10 K/ps from 1,900 to 700 K, at no pressure. r²SCAN relaxed the cells to zero pressure, though a cube keeps a shear stress of about 1 GPa, and aged them: it put a vacancy (neutral, and +2) or a proton at each O, or a hydride beside each metal atom, relaxed, undid that and relaxed again, and kept any form that was over 0.04 eV lower with no O–O or metal–metal bond. A wider search can still find lower ones. A sputtered or ALD film isn't made so, and its structure may differ.", "known_errors": "At 14 sites of seven such defects in two compositions, r²SCAN's search was repeated with about twice the starts and paths. Two, of F and Cl in an O's place, found lower starts and hadn't ended. Of the others' 14 lowest barriers, eight stayed within 0.05 eV, and six fell, by 3 to 23%, so a lower hop is often missed. Converged again in cells four times as large, in r²SCAN at the lower cutoff, 13 barriers moved by 0.06 eV (root mean square; 4% of their mean), and one of them by about 20%. Another, which moves 26 atoms, didn't converge there. At the same structures, 94 r²SCAN barriers, none of them O₂'s, differed in VASP by 0.05 eV (root mean square; 4% of their mean), and the oxide ion's by 9%. Against the RPA at the same structures, 131 barriers of F, Cl, N₂ and the oxide ion differed by 8% in r²SCAN, 4% in HSE06, 5% in DD-PBE0 and 14% in HISS (root mean squares, over their mean of 1.3 eV). But 31 of a peroxide were on average 5% under the RPA's in r²SCAN, and 28% over it in HSE06, 33% in DD-PBE0 and 55% in HISS. These defects' prefactors weren't tested, and nor was the harmonic approximation.", "lab_check": "We know of no measured barrier or rate that is surely this defect's, so these values are unchecked.", "cell": {"atoms": "In48 Ga24 O108", "side_Å": 13.15, "film's_density_g/cm³": 6.44}, "site": "cell 2, site 101, an O that was chosen at random, apart from its cell's others", "charges": [{"charge": "−2", "start": {"it_is": "an oxide ion", "its_anions": [{"atom": "O", "its_metals_(and_how_many_O_each_has)": "Ga at 2.04 Å (5 O), In at 2.08 Å (6 O), In at 2.19 Å (6 O), In at 2.22 Å (6 O)", "Bader_charge_e": -1.3}]}, "other_charges'_lowest_forms,_with_electrons_at_the_conduction_edge": {"0": {"away_Å": 1.6, "over_this_start,_with_that_move_but_no_barrier_eV": {"r²SCAN": 0.76, "HSE06": 1.02, "DD-PBE0": 1.71, "HISS": 1.92, "HSE06, relaxed": 1.08}}, "−1": {"away_Å": 0.2, "over_this_start,_with_that_move_but_no_barrier_eV": {"r²SCAN": 0.74, "HSE06": 1.07, "DD-PBE0": 1.42, "HISS": 1.63, "HSE06, relaxed": 1.1}}}, "search": "22 relaxations at neighbouring places, 17 NEBs and 14 saddles, some of which may be the same", "hops": [{"hop": "the spare oxide ion moves on", "the_spare's_place_moves,_whichever_O_takes_it,_by_Å": 1.56, "saddles_on_the_way": 1, "film's_change": {"furthest_move": "O by 1.56 Å", "move_over_0.5_Å": "4 O and 1 In", "bonds_broken": "4 In–O", "bonds_made": "3 In–O"}, "saddle": {"its_unstable_mode_moves_most": "O", "moving_O's_metals": "Ga at 1.85 Å (5 O), In at 2.03 Å (6 O), In at 2.12 Å (6 O)", "atoms_within_3.5_Å_of_the_moving_O_xyz": "O 0.00 0.00 0.00; Ga -1.57 0.51 0.82; In 0.73 -1.87 -0.26; In 1.27 1.66 -0.31; O -0.81 2.30 0.27; O 2.46 -0.17 -0.28; O -1.46 -0.98 1.96; O -0.46 -1.45 -2.29; O -2.88 -0.43 -0.40; In 2.35 -0.20 1.87; O 1.49 -2.14 1.67; In 0.58 0.14 -3.04; O 0.86 2.06 -2.29; O 1.72 2.15 1.74; O -0.81 -3.26 -0.16", "imaginary_wavenumber_cm⁻¹": 96}, "end": {"it_is": "an oxide ion", "its_anions": [{"atom": "O", "its_metals_(and_how_many_O_each_has)": "Ga at 1.96 Å (5 O), In at 2.12 Å (6 O), In at 2.15 Å (5 O), In at 2.18 Å (6 O)", "Bader_charge_e": -1.31}]}, "end_over_the_start_eV": {"r²SCAN": 0.15, "HSE06": 0.02, "DD-PBE0": 0.01, "HISS": -0.11, "HSE06, relaxed": 0.03}, "barrier_eV": {"r²SCAN": 0.55, "HSE06": 0.47, "DD-PBE0": 0.46, "HISS": 0.39, "HSE06, relaxed": 0.48}, "barrier's_range_across_methods": {"eV": 0.16, "percent_of_their_mean": 33}, "zero-point_change_eV": 0.03, "rates": {"100 °C": {"prefactor_THz": 1.6, "log10_of_the_rate_per_second": {"r²SCAN": 4.8, "HSE06": 5.9, "DD-PBE0": 5.9, "HISS": 6.9, "HSE06, relaxed": 5.7}, "range_in_decades": 2.1}, "250 °C": {"prefactor_THz": 2.0, "log10_of_the_rate_per_second": {"r²SCAN": 7.0, "HSE06": 7.8, "DD-PBE0": 7.8, "HISS": 8.5, "HSE06, relaxed": 7.7}, "range_in_decades": 1.5}, "400 °C": {"prefactor_THz": 2.2, "log10_of_the_rate_per_second": {"r²SCAN": 8.2, "HSE06": 8.8, "DD-PBE0": 8.9, "HISS": 9.4, "HSE06, relaxed": 8.7}, "range_in_decades": 1.2}}}, {"hop": "the spare oxide ion moves on", "the_spare's_place_moves,_whichever_O_takes_it,_by_Å": 4.89, "saddles_on_the_way": 3, "film's_change": {"furthest_move": "O by 2.00 Å", "move_over_0.5_Å": "8 O, 4 In and 1 Ga", "bonds_broken": "8 In–O and 4 Ga–O", "bonds_made": "7 In–O and 4 Ga–O"}, "saddle": {"its_unstable_mode_moves_most": "O", "moving_O's_metals": "Ga at 1.99 Å (5 O), In at 2.14 Å (7 O), In at 2.15 Å (5 O)", "atoms_within_3.5_Å_of_the_moving_O_xyz": "O 0.00 0.00 0.00; Ga 1.46 -0.96 0.95; In -0.95 -1.75 -0.79; In -1.55 1.16 0.93; Ga 1.45 0.47 -1.95; O 1.23 0.62 2.10; O 2.42 -0.52 -0.60; O -0.09 -0.79 -2.47; O -2.58 -0.52 0.23; O 0.71 -2.62 0.49; O -0.21 2.74 0.67; In 1.98 1.93 0.78; O 1.83 2.25 -1.26; O -1.74 1.84 -1.94; In -0.15 3.19 -1.41", "imaginary_wavenumber_cm⁻¹": 46}, "end": {"it_is": "an oxide ion", "its_anions": [{"atom": "O", "its_metals_(and_how_many_O_each_has)": "Ga at 1.95 Å (5 O), In at 2.14 Å (6 O), Ga at 2.22 Å (5 O), In at 2.39 Å (7 O)", "Bader_charge_e": -1.33}]}, "end_over_the_start_eV": {"r²SCAN": 0.59, "HSE06": 0.7, "DD-PBE0": 0.7, "HISS": 0.86, "HSE06, relaxed": 0.71}, "barrier_eV": {"r²SCAN": 0.78, "HSE06": 0.81, "DD-PBE0": 0.82, "HISS": 0.94, "HSE06, relaxed": 0.82}, "barrier's_range_across_methods": {"eV": 0.16, "percent_of_their_mean": 19}, "zero-point_change_eV": -0.03, "other_saddles_that_slow_it": [{"over_r²SCAN's_highest_eV": {"r²SCAN": -0.02, "HSE06": 0.02, "DD-PBE0": 0.01, "HISS": 0.02}, "imaginary_wavenumber_cm⁻¹": 40, "zero-point_change_eV": -0.03, "prefactor_THz": {"100 °C": 58.0, "250 °C": 57.0, "400 °C": 56.0}}], "rates": {"100 °C": {"prefactor_THz": 18.0, "log10_of_the_rate_per_second": {"r²SCAN": 2.6, "HSE06": 2.2, "DD-PBE0": 2.1, "HISS": 0.3, "HSE06, relaxed": 2.0}, "range_in_decades": 2.3}, "250 °C": {"prefactor_THz": 17.0, "log10_of_the_rate_per_second": {"r²SCAN": 5.6, "HSE06": 5.3, "DD-PBE0": 5.2, "HISS": 4.0, "HSE06, relaxed": 5.2}, "range_in_decades": 1.6}, "400 °C": {"prefactor_THz": 17.0, "log10_of_the_rate_per_second": {"r²SCAN": 7.3, "HSE06": 7.0, "DD-PBE0": 7.0, "HISS": 6.0, "HSE06, relaxed": 7.0}, "range_in_decades": 1.3}}, "notes": ["Its rates count the other saddle given too, while the barrier and the prefactor beside them are those of r²SCAN's highest alone. A height over it is from single points at both saddles, as the search left them, with spin tested only at a narrow gap. Relaxed HSE06 takes HSE06's.", "Much of the cell rearranges on the way, so its barrier and prefactor may depend strongly on the cell's size."]}], "barriers_of_the_other_hops_that_were_found,_in_r²SCAN_at_the_lower_cutoff_eV": [1.0, 1.07, 1.07, 1.31, 1.9], "notes": ["r²SCAN's search also met a minimum 0.77 eV under the start, with the defect 6.2 Å away and 11 of the atoms moved by over 0.5 Å."]}, {"charge": "0", "start": {"it_is": "a peroxide ion", "bonds": ["O–O at 1.485 Å"], "its_anions": [{"atom": "O", "its_metals_(and_how_many_O_each_has)": "In at 2.15 Å (6 O), In at 2.15 Å (6 O)", "Bader_charge_e": -0.72}, {"atom": "O", "its_metals_(and_how_many_O_each_has)": "Ga at 1.93 Å (4 O), In at 2.30 Å (5 O)", "Bader_charge_e": -0.71}]}, "other_charges'_lowest_forms,_with_electrons_at_the_conduction_edge": {"−1": {"away_Å": 1.4, "over_this_start,_with_that_move_but_no_barrier_eV": {"r²SCAN": -0.02, "HSE06": 0.04, "DD-PBE0": -0.29, "HISS": -0.3, "HSE06, relaxed": 0.02}}, "−2": {"away_Å": 1.6, "over_this_start,_with_that_move_but_no_barrier_eV": {"r²SCAN": -0.76, "HSE06": -1.02, "DD-PBE0": -1.71, "HISS": -1.92, "HSE06, relaxed": -1.08}}}, "search": "36 relaxations at neighbouring places, 16 NEBs and 21 saddles, some of which may be the same", "hops": [{"hop": "the O–O bond passes to another pair of O", "saddles_on_the_way": 1, "film's_change": {"furthest_move": "O by 1.90 Å", "move_over_0.5_Å": "3 O", "bonds_broken": "1 In–O and 1 Ga–O", "bonds_made": "2 In–O and 1 Ga–O"}, "saddle": {"its_unstable_mode_moves_most": "O", "bonds": ["O–O at 1.922 Å", "O–O at 1.926 Å"], "its_anions": [{"atom": "O", "its_metals_(and_how_many_O_each_has)": "Ga at 1.87 Å (4 O), In at 2.22 Å (5 O), In at 2.28 Å (6 O)", "Bader_charge_e": -1.01}, {"atom": "O", "its_metals_(and_how_many_O_each_has)": "Ga at 1.94 Å (5 O), In at 2.06 Å (6 O), In at 2.15 Å (6 O)", "Bader_charge_e": -1.06}, {"atom": "O", "its_metals_(and_how_many_O_each_has)": "In at 2.12 Å (5 O), Ga at 2.28 Å (5 O)", "Bader_charge_e": -0.67}], "moving_O's_metals": "In at 2.12 Å (5 O), Ga at 2.28 Å (5 O)", "atoms_within_3.5_Å_of_the_moving_O_xyz": "O 0.00 0.00 0.00; O -1.71 -0.28 -0.84; O 1.58 0.70 0.85; In -1.29 1.67 0.14; Ga 2.08 -0.94 -0.06; In -0.41 -1.75 -2.01; O 1.20 -2.43 -0.68; O -1.05 1.54 2.25; O 0.25 2.91 -0.41; Ga -2.53 -1.49 0.32; O 1.11 -1.46 2.34; O 2.69 -0.10 -1.60; In -0.63 -0.47 3.03; In 2.48 2.04 -0.43; O -1.79 -1.92 1.95; O -1.52 -2.89 -0.56; O 0.44 -0.42 -3.34", "imaginary_wavenumber_cm⁻¹": 317}, "end": {"it_is": "a peroxide ion", "bonds": ["O–O at 1.526 Å"], "its_anions": [{"atom": "O", "its_metals_(and_how_many_O_each_has)": "Ga at 1.87 Å (4 O), In at 2.23 Å (5 O)", "Bader_charge_e": -0.72}, {"atom": "O", "its_metals_(and_how_many_O_each_has)": "In at 2.15 Å (5 O), In at 2.17 Å (6 O)", "Bader_charge_e": -0.71}]}, "end_over_the_start_eV": {"r²SCAN": 0.37, "HSE06": 0.34, "DD-PBE0": 0.35, "HISS": 0.35, "HSE06, relaxed": 0.33}, "barrier_eV": {"r²SCAN": 1.01, "HSE06": 1.37, "DD-PBE0": 1.4, "HISS": 1.7, "HSE06, relaxed": 1.33}, "barrier's_range_across_methods": {"eV": 0.7, "percent_of_their_mean": 51}, "zero-point_change_eV": -0.05, "rates": {"100 °C": {"prefactor_THz": 190.0, "log10_of_the_rate_per_second": {"r²SCAN": 0.7, "HSE06": -4.2, "DD-PBE0": -4.6, "HISS": -8.7, "HSE06, relaxed": -3.7}, "range_in_decades": 9.4}, "250 °C": {"prefactor_THz": 160.0, "log10_of_the_rate_per_second": {"r²SCAN": 4.5, "HSE06": 1.0, "DD-PBE0": 0.7, "HISS": -2.2, "HSE06, relaxed": 1.3}, "range_in_decades": 6.7}, "400 °C": {"prefactor_THz": 140.0, "log10_of_the_rate_per_second": {"r²SCAN": 6.6, "HSE06": 3.9, "DD-PBE0": 3.7, "HISS": 1.4, "HSE06, relaxed": 4.2}, "range_in_decades": 5.2}}}], "barriers_of_the_other_hops_that_were_found,_in_r²SCAN_at_the_lower_cutoff_eV": [1.18, 1.59, 1.6, 1.75, 2.26], "notes": ["In r²SCAN, HSE06, DD-PBE0, HISS and relaxed HSE06, another charge's lowest form lies under the top of every hop that was found, so it may sooner change its charge in a film that has free electrons. Doing so in place may take more."]}], "note_on_the_runs": "A run of rough relaxations has up to four, with the time of all and the steps of the longest.", "run_times": ["rough r²SCAN relaxations of a search, in our DFT code, 15 runs (181 atoms): 473 to 3,450 s each on 4 vCPUs (AMD EPYC, Intel Xeon).", "rough r²SCAN bands, with their saddles and descents, in our DFT code, 33 runs (181 atoms): 237 to 6,051 s each on 4 vCPUs (AMD EPYC, Intel Xeon).", "r²SCAN saddle search and single point, in our DFT code, 3 runs (181 atoms): 252 to 553 s each on 8 vCPUs (AMD EPYC, Intel Xeon).", "single points in HSE06, DD-PBE0, HISS, with the search for lower states, in our DFT code, 6 runs (181 atoms): 39 to 45 s each on one H100.", "HSE06 saddle search and single point, in our DFT code, 3 runs (181 atoms): 30 to 54 s each on one H100.", "r²SCAN relaxation and single point, in our DFT code, 3 runs (181 atoms): 214 to 517 s each on 8 vCPUs (AMD EPYC, Intel Xeon).", "HSE06 relaxation and single point, in our DFT code, 3 runs (181 atoms): 22 to 28 s each on one H100.", "the whole cell's rough r²SCAN force constants, by finite differences, in our DFT code, 7 runs (181 atoms): 198 to 221 s each on one H100.", "single points in r²SCAN, HSE06, DD-PBE0, HISS, with the search for lower states, in our DFT code, 3 runs (181 atoms): 41 to 58 s each on one H100."]}